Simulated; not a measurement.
{"formula": "ScSbO3", "space_group": "C2/c", "property": "Bader charges", "method": {"name": "r²SCAN, with Bader's analysis of the density", "program": "our DFT code", "known_error": "In our tests on over 100 crystals, our DFT code's and VASP's mean charges of an element differed by 0.01 e in the median, and by about 0.3 e at most, in perchlorates, where our DFT code's match a calculation with all the electrons."}, "notes": ["A Bader charge is not an oxidation state: in a salt it's usually smaller, and in an alloy it also counts how the atoms share the space.", "Our own script averages the atoms' charges, and gives any maximum of the density on a bond between two like atoms of a non-metal or metalloid to those atoms.", "The values leave out spin–orbit coupling.", "The remaining notes are on the crystal's structure and ground state.", "The gap in r²SCAN is typically 20 to 30% too narrow, by our tests."], "structure": {"cell": {"a": 9.857, "b": 5.871, "c": 10.071, "beta": 106.9}, "sites": [["Sc", "4c", 0.25, 0.25, 0], ["Sc", "4e", 0, 0.2416, 0.25], ["Sb", "8f", 0.1418, 0.3444, 0.645], ["O", "8f", 0.0872, 0.328, 0.0904], ["O", "8f", 0.1468, 0.4614, 0.8331], ["O", "8f", 0.1662, 0.0404, 0.3636]], "relaxed_in": "r²SCAN", "starting_structure": "a guess, made by putting other elements into another crystal's structure, and relaxing or resizing it with learned potentials"}, "values": {"mean_charges_e": {"Sc": 2.13, "Sb": 1.91, "O": -1.35}, "mean_basin_volumes_Å3": {"Sc": 8.7, "Sb": 19.0, "O": 14.0}}, "ground_state": {"method": "r²SCAN", "program": "our DFT code", "energy_above_hull_meV_per_atom": 74, "magnetic_order": "none"}, "run_times": {"this_property": ["Our DFT code, r²SCAN single point with Bader charges (20 atoms, 192 k-points): 14 s on 16 vCPUs (AMD EPYC)."]}}